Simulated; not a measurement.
{"formula": "Ra3ThSe7", "space_group": "Imm2", "property": "orbital make-up of the electronic states", "method": {"name": "r²SCAN+rVV10, with Löwdin's projections of the states", "program": "our DFT code", "known_error": "In our tests on 61 crystals, our DFT code and VASP agreed within 0.05 eV on a centre and 1 point on a share nine times in ten, but another choice of orbitals often changes a share by 10 to 60% of itself, and typically moves a centre by 0.1 eV, or by 0.3 for an early metal's d and 0.7 for a metal's p."}, "notes": ["Our DFT code projects the states on free atoms' orbitals, made orthogonal by Löwdin's method, and our own script averages over energy, so counts and shares are approximate.", "A shell's centre is the mean energy of the middle 80% of its filled states, over all its element's atoms, and its marks are the means around their 10% and 90% points. Its count includes its share of the bonds, so a formally empty shell has one too.", "Energies are from the valence-band top, and states are counted down to −12 eV, or −17 for Th 6d and Se 4p. A shell may have gaps between its marks, so its centre is a mean and needn't be a level. Weight in a distant band can pull a mark far out, and the centre too.", "The shares of the highest filled and the lowest empty state are means over any states that are degenerate with them. Those within 0.3 eV can differ, since a flatter band nearby can outweigh that state.", "In reality the 5f states of Th are much changed by spin–orbit coupling and by correlation, which are left out, so their figures are only a rough guide.", "The rest of the states lies in shells that aren't named, such as most elements' outer s, or in no orbital, as between the atoms. Most metals' empty p shells aren't projected on, so their neighbours' counts and shares take in part of that weight.", "The empty d shell of Ra is projected on for the shares, and not for the counts.", "The d shells of Ra and Th are wide enough to take in part of the neighbours' states, so their weight in the filled states can be too high.", "The f shell of Th is empty in the free atom, so its count is mixed in from other states, and its weight in the filled states depends much on the projection.", "These states are calculated without spin–orbit coupling, which would split Se 4p, Th 5f and Th 6d.", "The remaining notes are on the crystal's structure and ground state.", "Nearly all the compounds of Ra from which the hull is built are copies of like elements' compounds, so a missing competing phase is likelier than usual.", "The gap in r²SCAN+rVV10 is typically 20 to 30% too narrow, by our tests."], "values": {"filled_shells": {"Th 6d": {"electrons_per_atom": 2.3, "centre_eV": null, "lower_mark_eV": null, "upper_mark_eV": -1.1}, "Th 5f": {"electrons_per_atom": 0.7, "centre_eV": -0.96, "lower_mark_eV": -4.3, "upper_mark_eV": -0.2}, "Se 4p": {"electrons_per_atom": 4.8, "centre_eV": -1.67, "lower_mark_eV": -4.0, "upper_mark_eV": -0.3}}, "shares_within_0.3_eV_of_the_valence_band_top_percent": {"Se 4p": 88, "Ra 6d": 6, "Th 5f": 2, "Th 6d": 1, "the rest": 3}, "shares_within_0.3_eV_of_the_conduction_band_bottom_percent": {"Se 4p": 81, "Ra 6d": 7, "Th 6d": 1, "the rest": 11}, "shares_of_the_highest_filled_state_percent": {"Se 4p": 92, "Th 6d": 2, "Ra 6d": 2, "Th 5f": 1, "the rest": 3}, "shares_of_the_lowest_empty_state_percent": {"Se 4p": 76, "Ra 6d": 12, "Th 6d": 1, "the rest": 11}}, "structure": {"cell": {"a": 5.899, "b": 12.742, "c": 9.719}, "sites": [["Ra", "2a", 0, 0, 0], ["Ra", "4d", 0, 0.2593, 0.2939], ["Th", "2b", 0, 0.5, 0.9109], ["Se", "2a", 0, 0, 0.3552], ["Se", "4c", 0.2976, 0, 0.6961], ["Se", "4d", 0, 0.2697, 0.9506], ["Se", "4d", 0, 0.4062, 0.6204]], "relaxed_in": "r²SCAN+rVV10", "starting_structure": "a guess, made by putting other elements into another crystal's structure, with its cell estimated from like compounds, by learned potentials and a fit to DFT's volumes"}, "ground_state": {"method": "r²SCAN+rVV10", "program": "our DFT code", "energy_above_hull_meV_per_atom": 1, "magnetic_order": "none"}, "notes_on_the_results": {"notes": ["Part of Th 6d lies far down, among the s bands, which pull its lower mark down to −11.7 eV, and can pull its centre too, which comes out at −3.20 eV, so neither is given as a value."]}, "run_times": {"this_property": ["Our DFT code, r²SCAN+rVV10 single point with density of states, 2 runs (11 atoms, 5×5×5 k-mesh, 11×11×11 k-mesh for the density of states): 3.1 to 3.5 min each on 16 vCPUs (Intel Xeon).", "Of these, the runs added for the analysis of the shells (methods run: r²SCAN+rVV10) used 56 vCPU-minutes.", "Of these, the runs added for the analysis of the band edges (methods run: r²SCAN+rVV10) used 50 vCPU-minutes.", "A calculation may also rest on runs that weren't added for it."]}}